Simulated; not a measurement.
{"formula": "RbCmO2", "space_group": "R-3m", "property": "effective masses", "method": {"name": "r²SCAN without spin–orbit coupling or phonons, as the bare bands' conductivity masses, averaged over each edge's carriers at 300 K", "program": "The DFT code and BoltzTraP2 26.3.1"}, "notes": ["A carrier's mass is the harmonic mean over directions.", "The distance to the next band is the least at one k-point, among the states within 0.1 eV of the edge.", "The masses are averaged over magnetic domains.", "The moments are held in their order, which a real crystal may have lost at 300 K. Another order, even of nearly the same energy, can halve or double a heavy mass.", "Values are capped at 50 mₑ. A heavier mass is only rough, and the interpolation's noise can make it far too light.", "In reality an actinide's 5f bands are much changed by spin–orbit coupling and by correlation, which are left out, so the figures for any edge that is made of them are only a rough guide.", "The remaining notes are on the crystal's structure and ground state.", "Nearly all the compounds of Cm from which the hull is built are copies of like elements' compounds, so a missing competing phase is likelier than usual.", "A non-collinear magnetic order, of which none was calculated, may be lower.", "The gap in r²SCAN is typically 20 to 30% too narrow, by our tests.", "With spin–orbit coupling a gap in r²SCAN is usually too narrow, so it needn't be nearer the real one than the gap without.", "r²SCAN can choose the wrong magnetic order, or give one to a crystal that really has none."], "caution": "Some of these results are doubtful; see the notes after them.", "values": {"electron_mass_mₑ": 0.47, "electron_masses_by_direction_mₑ": {"in the ab plane": 0.44, "along c": 0.53}, "electron_density_of_states_mass_mₑ": 0.53, "effective_density_of_conduction_states_at_300_K_per_cm3": 9.7e+18, "distance_to_the_next_conduction_band_of_its_spin_eV": 0.59, "hole_mass_mₑ": 4.5, "hole_masses_by_direction_mₑ": {"in the ab plane": 3.0, "along c": "over 50"}, "hole_density_of_states_mass_mₑ": 8.9, "effective_density_of_valence_states_at_300_K_per_cm3": 6.7e+20, "distance_to_the_next_valence_band_of_its_spin_eV": 0.0}, "structure": {"cell": {"a": 3.604, "c": 19.642}, "sites": [["Rb", "3a", 0, 0, 0], ["Cm", "3b", 0, 0, 0.5], ["O", "6c", 0, 0, 0.2272]], "relaxed_in": "r²SCAN", "starting_structure": "a guess, made by putting other elements into another crystal's structure, with its cell estimated from like compounds, by learned potentials and a fit to DFT's volumes"}, "ground_state": {"method": "r²SCAN", "program": "dft", "energy_above_hull_meV_per_atom": 0, "magnetic_order": "antiferromagnetic"}, "notes_on_the_results": {"notes": ["Holes: 3.00 mₑ in the ab plane and 250 along c, with a harmonic mean of 4.48. Their density-of-states mass, with all bands and valleys, is 8.94 mₑ. At the edge's own wavevector, the next band of its spin lies 0.07 eV lower. Among the states within 0.1 eV of the edge, that vertical distance falls to zero.", "HSE06 puts a band edge in another valley, so the masses may differ from these.", "The magnetic cell is twice as large as the crystal's primitive cell. That folds the bands, so the next band can be the same one, brought from another wavevector."], "on_the_method": {"known_error": "We have no test on magnets or on bands as narrow as its holes', whose masses depend strongly on the functional, and whose real carriers often hop as small polarons."}}, "run_times": {"this_property": ["r²SCAN single point with band energies, 6 runs (8 atoms, 400 k-points, spin-polarised): from 15 s (bands at 1 k-point) to 45 s (bands at 320 k-points) on 16 vCPUs, summing to 2.9 min.", "BoltzTraP2, band interpolation and Boltzmann transport (8 atoms, 8 bands, 636 irreducible k-points): 10 s on 4 vCPUs (AMD EPYC).", "Together these used 47 vCPU-minutes."]}}